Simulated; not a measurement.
{"property": "migration barrier, by several methods", "host": "CsBr", "host_structure": "CsCl-type", "defect": "vacancy of Br", "charge": 1, "unpaired_electrons": 0, "definition": "One hop of an atom of Br into the fully charged vacancy, over the shortest distance between two sites of that element (in r²SCAN's perfect crystal, 4.33 Å), counted from the lower of its two ends. It had one elastic band, and no other path or form was sought, so it needn't be the barrier to long-range diffusion. That charge needn't be the stable one.", "in_every_method": "The structures are r²SCAN's, in fixed supercells on the host's r²SCAN lattice, and the other methods' values are at those. A method shares the doubts of those that it builds on. There is no zero-point, thermal or spin–orbit term, and the two functionals have no added dispersion term. The supercells have no spin polarisation. A charged cell has a uniform background, and no correction, which would nearly cancel in a barrier.", "check_against_measurements": "The measured barriers were in cubic halides, LiH, MgO and SrTiO₃, and all but one were under 1 eV, so they say little of other oxides, nitrides or higher charges, whose errors may be several times as large.", "methods": [{"method": "r²SCAN", "program": "dft", "how": "Plane-wave PAW DFT at 520 eV, in 250 sites. The structures were relaxed with Γ alone, and the value is from single points with one mean-value k-point.", "known_error": "It missed 18 measured barriers of vacancies in simple salts and oxides by 0.10 eV on average (at worst 0.34 too low).", "barrier_eV": 0.35, "energies_of_the_band's_images_as_relaxed_eV": [0.0, 0.09, 0.27, 0.35, 0.28, 0.09, 0.0]}, {"method": "HSE06", "program": "dft", "how": "r²SCAN's value, plus the change from r²SCAN to HSE06 in self-consistent single points, in 54 sites at 520 eV with one mean-value k-point.", "known_error": "It missed 18 measured barriers of vacancies in simple salts and oxides by 0.12 eV on average (at worst 0.38 too low).", "barrier_eV": 0.29}, {"method": "RPA+ on r²SCAN's orbitals", "program": "dft", "how": "r²SCAN's value, plus the change from r²SCAN to exact exchange with random-phase correlation and a local short-range correction, evaluated once on r²SCAN's orbitals. That is for the whole cell of 54 sites at 500 eV, without the cores' correlation, at the one k-point (½, ½, 0).", "known_error": "It missed 18 measured barriers of vacancies in simple salts and oxides by 0.09 eV on average (at worst 0.33 too low). Another k-point moved its change by up to 0.24 eV in a test with a small gap, and by 0.03 or less in four others.", "barrier_eV": 0.35, "each_run_with_its_scf": ["14.7 minutes on 32 vCPUs, with 15 GiB", "12.5 minutes on 32 vCPUs, with 16 GiB"]}, {"method": "RPA+ on HSE06's orbitals", "program": "dft", "how": "HSE06's value, plus the change from HSE06 to exact exchange with random-phase correlation and a local short-range correction, evaluated once on HSE06's orbitals. That is for the whole cell of 54 sites at 500 eV, without the cores' correlation, at the one k-point (½, ½, 0).", "known_error": "It missed 18 measured barriers of vacancies in simple salts and oxides by 0.09 eV on average (at worst 0.34 too low). Other k-points moved its change by up to 0.05 eV in five hops in Si and Ge.", "barrier_eV": 0.35, "each_run_with_its_scf": ["16.2 minutes on 32 vCPUs, with 24 GiB", "15.9 minutes on 32 vCPUs, with 24 GiB"]}, {"method": "CCSD(T) embedded in RPA+", "program": "dft", "how": "The value in RPA+ on HSE06's orbitals, plus the change when coupled cluster with singles, doubles and perturbative triples replaces it for 72 electrons on and around 1 Br and 8 Cs, in the same cell and at the same k-point. It keeps about 8 to 11 virtual natural orbitals for each occupied one, with an MP2 correction for more. The rest of the crystal stays in RPA+.", "known_error": "It missed 18 measured barriers of vacancies in simple salts and oxides by 0.09 eV on average (at worst 0.34 too low). A larger region or more virtual orbitals moved it by up to 0.03 eV in five simple closed-shell hops.", "barrier_eV": 0.33, "each_run_with_its_scf_and_rpa": ["65.2 minutes on 60 vCPUs, with 82 GiB", "77.3 minutes on 60 vCPUs, with 87 GiB"]}], "warnings_in_those_runs": {"correlation_precision": "With these settings, the correlated method runs partly below double precision."}, "structures": {"about": "r²SCAN's places in the smaller cell, in Å, of the atoms near the change, at the minimum and then at the saddle, where like atoms are paired by nearness. A star marks CCSD(T)'s region.", "unit_cell_ang": [[4.328, 0.0, 0.0], [0.0, 4.328, 0.0], [0.0, 0.0, 4.328]], "supercell_ang": [[12.984, 0.0, 0.0], [0.0, 12.984, 0.0], [0.0, 0.0, 12.984]], "atoms": ["Br* 0.00 0.00 0.00 → 1.98 0.00 0.00", "Cs* 1.88 2.27 -2.27 → 1.98 2.38 -2.38", "Cs* 1.88 2.27 2.26 → 1.98 2.38 2.38", "Cs* 1.88 -2.27 -2.26 → 1.98 -2.38 -2.38", "Cs* 1.88 -2.27 2.27 → 1.98 -2.38 2.38", "Cs* -2.34 -2.16 -2.16 → -2.39 -2.24 -2.24", "Cs* -2.35 2.16 2.16 → -2.39 2.24 2.24", "Cs* -2.35 -2.16 2.16 → -2.39 -2.24 2.24", "Cs* -2.35 2.16 -2.16 → -2.39 2.24 -2.24"]}, "run_times": ["r²SCAN relaxation of the crystal, in the DFT code (2 atoms): 10 s on 16 vCPUs (AMD EPYC).", "r²SCAN relaxation, in the DFT code, 4 runs (53 to 249 atoms): 14 to 122 s each on 16 vCPUs (AMD EPYC).", "r²SCAN elastic band, in the DFT code, 2 runs (53 to 249 atoms): 39 to 380 s each on 32 vCPUs (AMD EPYC).", "r²SCAN single point, in the DFT code, 4 runs (53 to 249 atoms): 9 to 188 s each on 16 vCPUs (AMD EPYC).", "HSE06 single point, in the DFT code, 2 runs (53 atoms): 52 to 62 s each on 16 vCPUs (AMD EPYC).", "RPA+ single point on r²SCAN's orbitals, in the DFT code, 2 runs (53 atoms): 752 to 885 s each on 32 vCPUs (AMD EPYC).", "RPA+ single point on HSE06's orbitals, in the DFT code, 2 runs (53 atoms): 957 to 976 s each on 32 vCPUs (AMD EPYC).", "CCSD(T) within RPA+ single point on HSE06's orbitals, in the DFT code, 2 runs (53 atoms): 3,916 to 4,640 s each on 60 vCPUs (Intel Xeon)."]}